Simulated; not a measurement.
{"formula": "La3YCo8P8", "space_group": "P4/mmm", "property": "magnetic ground state among collinear orders", "method": {"name": "r²SCAN", "program": "dft", "known_error": "On metals of V to Ni other than oxides and halides in our tests, it told rightly whether a magnet has a net moment or is an antiferromagnet in 82 of 96, made strong magnets' net moments 14% too large on average, and gave moments to 13 of 22 that have no magnetic order. Its competing phases and elements may have used any of our builds. Put on one zero, their energies agreed within 0.13 meV per atom in nine of ten, but about one magnetic run in fifty ended in another state."}, "notes": ["The moments are spins alone, and a site's is that within a sphere whose radius is about 0.4 of its atom's shortest bond.", "A label such as Co1 counts that element's sites, in the structure's order.", "Plain r²SCAN's moments in the antiferromagnetic metals that we tested were about right where the measured ones are large, but 1 to 2 μB too high where those are about 2 μB or less. Plain r²SCAN also gives moments, small or large, to many metals that have no magnetic order."], "caution": "Some of these results are doubtful; see the notes after them.", "structure": {"cell": {"a": 3.827, "c": 21.013}, "sites": [["La", "1a", 0, 0, 0], ["La", "2h", 0.5, 0.5, 0.2597], ["Y", "1b", 0, 0, 0.5], ["Co", "4i", 0, 0.5, 0.1297], ["Co", "4i", 0, 0.5, 0.3891], ["P", "2g", 0, 0, 0.1817], ["P", "2g", 0, 0, 0.3358], ["P", "2h", 0.5, 0.5, 0.0775], ["P", "2h", 0.5, 0.5, 0.4416]], "relaxed_in": "r²SCAN", "starting_structure": "a guess, made by putting other elements into another crystal's structure, and relaxing or resizing it with learned potentials"}, "values": {"magnetic_order": "antiferromagnetic", "kind_of_order_is_decided_in_this_method": false, "net_moment_μB_per_formula_unit": 0.0, "site_moments_μB": {"Co1": [0.74, -0.74], "Co2": [0.82, -0.82]}, "list_of_orders": [{"order": "parallel spins", "energy_meV_per_magnetic_atom": 0}, {"order": "spins opposed in none of the Co1–Co1 pairs at 2.71 Å, none at 5.41 Å, all at 5.45 Å and half of the Co1–Co2 pairs at 5.45 Å", "energy_meV_per_magnetic_atom": 1.5}, {"order": "the ground state's order (spins opposed in none of the Co1–Co1 pairs at 2.71 Å, none at 5.41 Å, all at 5.45 Å and none of the Co1–Co2 pairs at 5.45 Å)", "energy_meV_per_magnetic_atom": 1.6}, {"order": "spins opposed in all of the Co1–Co1 pairs at 2.71 Å, none at 5.41 Å, none at 5.45 Å and half of the Co1–Co2 pairs at 5.45 Å (0.3 to 0.8 μB on Co)", "energy_meV_per_magnetic_atom": 65}]}, "ground_state": {"method": "r²SCAN", "program": "dft", "energy_above_hull_meV_per_atom": 0}, "notes_on_the_results": {"notes": ["By their coarse meshes of k-points, the list's energies can be several meV off.", "The magnetic order is undecided, since the lowest states are too close to rank with confidence. One of them has a net moment of 6.0 μB per formula unit, and the values are for another. Spins are parallel out to 5.41 Å, and opposed in all of the Co1–Co1 pairs at 5.45 Å and in none of the Co1–Co2 pairs at 5.45 Å.", "This is the lowest state found from 61 collinear starts. The list's distances and energies, per Co, are from rougher runs with fewer k-points, on the structure relaxed from parallel spins. With the full k-points, and relaxed only where that promised a gain, this state lies 0.4 meV per Co below parallel spins. Relaxing this order promised next to no gain, so its structure is the one to which the parallel start relaxed. The list leaves out further states, from +1.6 up."]}}